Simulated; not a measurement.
{"material": "Fm-3m HfN(100) on I-42d CuAlS₂(101)", "family": "metals on semiconductors and insulators", "design": {"substrate": "CuAlS2", "film": "HfN", "fit": 1}, "method": "One abrupt interface between two stoichiometric slabs in vacuum, at 0 K, with the film strained to the substrate. Indices are on the axes of each space group's standard setting. Each crystal was relaxed beforehand in r²SCAN+rVV10 in VASP. The learned potential PET-MAD ranked its faces and endings, and with D3 chose the arrangement, and but for magnetic metals and some other magnets set the film's thinning and inner displacements and each slab's far face, which DFT holds as they are. r²SCAN+rVV10 in our DFT code (PAW, 480 eV, dipole correction) relaxed up to 6 Å on each side of the interface, and the same atoms of each slab alone, for up to three pairs of endings. The values are those of the pair with the highest work of separation less the cost of its two cuts, which is the potential's less what the bare slabs gain in DFT. Band edges are those of the unstrained bulk crystals in HSE06, plus any spin–orbit shift from r²SCAN in VASP, lined up by the atoms' potentials in each slab's middle, and followed to the interface along any field there.", "check_against_measurements": {"summary": "The barriers were compared with published measurements on 249 pairs, whatever face was measured and with a pair's two barriers related by its measured gap, and were 0.45 eV off for electrons and 0.53 for holes (root mean square), with the largest misses on wide gaps. Their differences between two substrates under one metal beat predicting none, though for electrons only narrowly without the gaps of over 5 eV, but those between two metals on one substrate didn't: they were 0.44 eV off against 0.38, though 70% of those measured at 0.2 eV or more had the right sign. The works were compared with those of 62 pairs, mostly from liquid drops on ceramics or glass and then raised by 28% (the median by which the solid metals' calculated surface energies exceed their liquids' measured surface tensions), and were 0.76 J/m² too high on average, most of all on nitrides, SiC and diamond, and their differences were worse than predicting none (1.04 against 0.54 J/m²). The dipole is unchecked. Where two metals' barriers were calculated to differ by 0.65 eV or more, the measured difference was typically a third of that, so a ranking of metals is the calculation's, and may not hold in real contacts. The 25 electron barriers that were calculated at 0.6 eV or less, with 1.5 eV or more for holes, were 0.5 eV too low on average. About a fifth of the library was added after this comparison: most of its magnets, ordered alloys and semimetals, every crystal of over 24 atoms, and those with Pr, Nd or a noble gas. Eleven electron barriers with those metals, seven of them Cr's, were then 0.77 eV off, or 0.43 without Cr on BN, which was 2.2 eV too low. Three more were stopped unfinished.", "properties": {"electron barrier": {"bar": "missed, with an error in a change of substrate of 0.63 eV, against a bar of 0.40 and 1.31 for predicting no change", "least_change_taken_as_resolved": "0.65 eV"}, "hole barrier": {"bar": "missed, with an error in a change of substrate of 0.80 eV, against a bar of 0.40 and 1.71 for predicting no change", "least_change_taken_as_resolved": "0.8 eV"}}, "failed": {"a barrier's change between two metals on one substrate": "an error of 0.44 eV, against a bar of 0.40 and 0.38 for predicting no change", "work of separation": "an error in a change of 1.04 J/m², against a bar of 0.45 and 0.54 for predicting no change"}}, "known_limit": "Against measurements of liquid metals on crystals with a gap, this method's works of separation did worse than predicting no change. They are those of ideal, clean faces, and can be many times the measured ones, above all on diamond, SiC and nitrides. Our DFT code often warns that a k-mesh, which is shifted off Γ, lacks the crystal's symmetry. For 107 bulk crystals with that warning, the HSE06 gaps were within 0.1 eV of VASP's. Its effect on the slabs is untested.", "warnings": ["Nothing tests how far the two crystals would react in time, or whether this interface could be grown. Other faces, endings or oxygen contents can give very different values."], "substrate": {"formula": "CuAlS2", "space_group": "I-42d", "lattice_lengths_A": [5.277, 5.277, 10.446], "face": "(101)", "cells_in_the_ending": 1, "outer_planes_before_relaxing": "S, Al at 0.6 Å, S at 1.1 Å, Al at 1.7 Å", "on_the_relaxed_bare_face": "each element's outermost atom lies at a depth of 0.0 Å for S, 1.2 Å for Al and 2.8 Å for Cu", "hse06_gap_eV": 3.14, "r2scan_rvv10_gap_without_spin_orbit_coupling_eV": 2.24, "spin_orbit_coupling_included": true, "bare_ionisation_energy_eV": 6.51, "bare_electron_affinity_eV": 3.37}, "film": {"formula": "HfN", "space_group": "Fm-3m", "lattice_lengths_A": [4.514, 4.514, 4.514], "face": "(100)", "cells_in_the_ending": 1, "outer_planes_before_relaxing": "HfN, HfN at 2.3 Å", "on_the_relaxed_bare_face": "each element's outermost atom lies at a depth of 0.0 Å for N and 0.2 Å for Hf", "note": "The lattice lengths are the unstrained crystal's, and the bare levels the strained film's.", "bare_work_function_eV": 2.19}, "fit": "9 cells of HfN(100) on 3 of CuAlS₂(101), with [011] along [1-3-1], in 92.6 Å² and 204 atoms; the film is strained by +3.6% and −2.5% in the plane and +0.1% along its normal", "values": {"electron_barrier_eV": 1.99, "hole_barrier_eV": 1.15, "work_of_separation_J_per_m2": 1.43, "shortest_distance_across_A": 2.49, "interface_dipole_eV": -3.17}, "standard_errors": {"work_of_separation_J_per_m2": 0.03, "electron_barrier_eV": 0.1, "hole_barrier_eV": 0.1, "interface_dipole_eV": 0.23, "shortest_distance_across_A": 0.22}, "definitions": {"electron_barrier_eV": "The substrate's conduction edge less the Fermi level.", "hole_barrier_eV": "The Fermi level less the substrate's valence edge.", "work_of_separation_J_per_m2": "The energy to part the interface into two relaxed slabs, with the film still strained.", "shortest_distance_across_A": "The shortest distance between an atom of the substrate and one of the film.", "interface_dipole_eV": "How far joining raises the film's levels against the substrate's, from where a common vacuum level puts them.", "standard_errors": "Rough allowances for tied endings, a field in a slab, charge in r²SCAN's bands or a semimetal's gap on the k-mesh. They aren't statistical, and leave out the method's own error."}, "search": ["the learned potential PET-MAD, with D3's dispersion, relaxed 32 placings of 2 pairs of endings, and has a work of separation of 1.22 J/m² for this one", "CuAlS₂ ends, before relaxing and in one cell of its face, in S, Al at 0.6 Å, S at 1.1 Å, Al at 1.7 Å", "HfN ends, before relaxing and in one cell of its face, in HfN, HfN at 2.3 Å"], "other_endings": ["in the same DFT with CuAlS₂ ending in Cu, S at 0.6 Å, Cu at 1.2 Å, S at 1.8 Å, which ranks 0.06 J/m² behind: electron barrier 1.79 eV, hole barrier 1.35 eV, dipole −2.70 eV and work of separation 1.38 J/m², with a bare ionisation energy of 6.24 eV for CuAlS₂ and N–Cu nearest across (its joined cell's furthest atom, of Cu, moved 1.10 Å)", "another pair of endings ties with the first, in this ranking or in the potential's alone, so its values could have come first"], "bonding": "shortest distance across 2.49 Å (Hf–S, the film's atom first); contacts within 1.17 times their covalent radii and 0.7 Å of both atoms' shortest: Hf–S 7.6 per nm² at 2.49–3.22 Å, Hf–Al 4.3 per nm² at 2.82–3.26 Å", "structure": {"cell_A": [[7.916, 5.852, 0.0], [-7.916, 5.852, 0.0], [0.0, 0.0, 44.8]], "symbols": "Cu S Cu S Al S Al S Cu S Cu S Al S Al S Cu S Cu S Al S Al S Cu S Cu S Al S Al S Cu S Cu S Al S Al S Cu S Cu S Al S Al S Cu S Cu S Al S Al S Cu S Cu S Al S Al S Cu S Cu S Al S Al S Cu S Cu S Al S Al S Cu S Cu S Al S Al S Cu S Cu S Al S Al S Hf N Hf N Hf N Hf N Hf N Hf N Hf N Hf N Hf N Hf N Hf N Hf N Hf N Hf N Hf N Hf N Hf N Hf N Hf N Hf N Hf N Hf N Hf N Hf N Hf N Hf N Hf N Hf N Hf N Hf N Hf N Hf N Hf N Hf N Hf N Hf N Hf N Hf N Hf N Hf N Hf N Hf N Hf N Hf N Hf N Hf N Hf N Hf N Hf N Hf N Hf N Hf N Hf N Hf N", "substrate_atoms": 96, "positions_from_the_learned_potential_A": [[2.54, 8.54, 7.3], [0.99, 9.83, 6.69], [-5.6, 5.25, 7.93], [-1.21, 7.38, 8.23], [0.09, 9.24, 8.64], [-3.89, 5.11, 9.35], [2.63, 6.91, 9.93], [1.31, 8.65, 10.49], [-5.28, 4.57, 11.09], [-1.35, 6.33, 11.69], [-0.0, 8.09, 12.28], [-3.96, 4.01, 12.9], [-0.0, 11.61, 13.45], [1.35, 7.52, 14.04], [2.64, 9.28, 14.63], [-6.6, 5.17, 15.19], [-0.0, 6.94, 15.81], [3.92, 8.71, 16.4], [-0.0, 10.47, 16.99], [1.32, 6.39, 17.61], [2.64, 8.13, 18.16], [1.35, 9.89, 18.75], [-5.29, 5.81, 19.33], [-1.36, 7.52, 19.93], [-0.05, 9.32, 20.47], [-4.03, 5.24, 21.1], [2.78, 6.94, 21.88], [1.33, 8.69, 22.18], [-5.37, 4.62, 22.81], [-1.42, 6.29, 23.63], [0.12, 8.01, 24.0], [-3.9, 3.95, 24.33], [-2.74, 8.54, 7.3], [3.62, 3.98, 6.69], [4.95, 5.25, 7.93], [1.43, 1.53, 8.23], [2.72, 3.39, 8.64], [6.67, 5.11, 9.35], [-2.65, 6.91, 9.93], [-3.97, 8.65, 10.49], [5.28, 4.57, 11.09], [-6.63, 6.33, 11.69], [2.64, 2.23, 12.28], [-1.32, 9.86, 12.9], [2.64, 5.75, 13.45], [-3.92, 7.52, 14.04], [-2.64, 9.28, 14.63], [3.96, 5.17, 15.19], [-5.28, 6.94, 15.81], [-1.35, 8.71, 16.4], [2.64, 4.61, 16.99], [-3.96, 6.39, 17.61], [-2.64, 8.13, 18.16], [3.99, 4.04, 18.75], [5.29, 5.81, 19.33], [1.29, 1.67, 19.94], [2.54, 3.5, 20.44], [6.61, 5.28, 21.07], [-2.63, 6.93, 21.8], [3.95, 2.93, 22.15], [5.24, 4.66, 22.76], [-6.43, 6.38, 23.79], [2.98, 2.34, 24.11], [-1.11, 9.96, 24.22], [-0.1, 2.68, 7.3], [-1.65, 3.98, 6.69], [-0.33, 5.25, 7.93], [4.07, 7.38, 8.23], [-2.55, 3.39, 8.64], [1.39, 5.11, 9.35], [-0.01, 1.06, 9.93], [-1.33, 2.8, 10.49], [-0.0, 4.57, 11.09], [3.92, 6.33, 11.69], [-2.64, 2.23, 12.28], [1.32, 4.01, 12.9], [-2.64, 5.75, 13.45], [-1.28, 1.66, 14.04], [-0.0, 3.42, 14.63], [-1.32, 5.17, 15.19], [5.28, 6.94, 15.81], [1.28, 2.85, 16.4], [-2.64, 4.61, 16.99], [6.6, 6.39, 17.61], [-0.0, 2.28, 18.16], [-1.28, 4.04, 18.75], [0.0, 5.82, 19.34], [3.93, 7.51, 19.93], [-2.71, 3.48, 20.46], [1.3, 5.3, 21.13], [0.14, 1.05, 21.94], [-1.26, 2.86, 22.12], [-0.11, 4.68, 22.78], [4.09, 6.36, 23.68], [-2.3, 2.28, 24.04], [1.21, 3.89, 24.43], [-1.57, 7.86, 37.91], [-3.77, 8.18, 38.11], [-3.76, 8.19, 35.76], [-1.57, 7.86, 35.78], [-1.57, 7.86, 33.51], [-3.76, 8.19, 33.51], [-3.77, 8.19, 31.25], [-1.56, 7.86, 31.29], [-1.56, 7.87, 29.04], [-3.78, 8.19, 28.97], [-3.75, 8.19, 26.73], [-1.59, 7.84, 26.81], [0.19, 5.26, 37.91], [-2.01, 5.58, 38.11], [-2.0, 5.59, 35.76], [0.19, 5.26, 35.78], [0.19, 5.26, 33.51], [-2.0, 5.58, 33.51], [-2.0, 5.59, 31.25], [0.19, 5.26, 31.29], [0.19, 5.25, 29.02], [-2.01, 5.59, 28.91], [-2.0, 5.61, 26.7], [0.16, 5.29, 26.83], [1.95, 2.66, 37.91], [-0.25, 2.98, 38.11], [-0.25, 2.98, 35.76], [1.95, 2.66, 35.78], [1.95, 2.66, 33.51], [-0.25, 2.98, 33.51], [-0.25, 2.98, 31.26], [1.95, 2.66, 31.29], [1.93, 2.65, 29.03], [-0.25, 2.98, 28.89], [-0.28, 2.95, 26.53], [1.9, 2.6, 26.88], [1.07, 9.81, 37.91], [-1.13, 10.14, 38.11], [-1.13, 10.14, 35.76], [1.07, 9.81, 35.78], [1.07, 9.81, 33.51], [-1.13, 10.14, 33.51], [-1.13, 10.14, 31.25], [1.08, 9.81, 31.28], [1.08, 9.8, 29.02], [-1.12, 10.14, 28.96], [-1.12, 10.12, 26.71], [1.11, 9.84, 26.78], [2.83, 7.21, 37.91], [0.63, 7.53, 38.11], [0.63, 7.54, 35.76], [2.83, 7.21, 35.78], [2.83, 7.21, 33.51], [0.63, 7.54, 33.51], [0.64, 7.53, 31.25], [2.84, 7.21, 31.28], [2.84, 7.19, 29.02], [0.64, 7.54, 28.98], [0.67, 7.53, 26.76], [2.84, 7.19, 26.76], [4.59, 4.61, 37.91], [2.39, 4.93, 38.11], [2.39, 4.93, 35.76], [4.59, 4.61, 35.78], [4.59, 4.61, 33.51], [2.39, 4.93, 33.51], [2.39, 4.94, 31.24], [4.59, 4.61, 31.28], [4.58, 4.61, 29.01], [2.38, 4.92, 28.89], [2.36, 4.89, 26.65], [4.58, 4.61, 26.77], [-4.21, 5.91, 37.91], [-6.41, 6.23, 38.11], [-6.4, 6.24, 35.76], [-4.2, 5.91, 35.78], [-4.2, 5.91, 33.51], [-6.4, 6.23, 33.51], [-6.41, 6.23, 31.25], [-4.2, 5.91, 31.29], [-4.21, 5.92, 29.03], [-6.4, 6.23, 28.92], [-6.4, 6.22, 26.69], [-4.2, 5.92, 26.83], [-2.45, 3.31, 37.91], [-4.65, 3.63, 38.11], [-4.64, 3.63, 35.76], [-2.45, 3.31, 35.78], [-2.44, 3.31, 33.51], [-4.64, 3.63, 33.51], [-4.64, 3.63, 31.26], [-2.44, 3.31, 31.29], [-2.43, 3.3, 29.03], [-4.63, 3.63, 28.97], [-4.62, 3.64, 26.74], [-2.43, 3.38, 26.89], [-0.69, 0.71, 37.91], [5.03, 6.88, 38.11], [5.03, 6.89, 35.76], [-0.69, 0.71, 35.78], [-0.69, 0.71, 33.51], [5.03, 6.88, 33.51], [5.03, 6.88, 31.24], [-0.68, 0.71, 31.28], [-0.69, 0.71, 29.0], [5.04, 6.89, 28.89], [5.03, 6.84, 26.64], [-0.66, 0.67, 26.8]], "relaxed_positions_A": [[2.54, 8.54, 7.3], [0.99, 9.83, 6.69], [-5.6, 5.25, 7.93], [-1.21, 7.38, 8.23], [0.09, 9.24, 8.64], [-3.89, 5.11, 9.35], [2.63, 6.91, 9.93], [1.31, 8.65, 10.49], [-5.28, 4.57, 11.09], [-1.35, 6.33, 11.69], [0.0, 8.09, 12.28], [-3.96, 4.01, 12.9], [0.0, 11.61, 13.45], [1.35, 7.52, 14.04], [2.64, 9.28, 14.63], [-6.6, 5.17, 15.19], [0.0, 6.94, 15.81], [3.92, 8.71, 16.4], [0.0, 10.47, 16.99], [1.32, 6.39, 17.61], [2.64, 8.13, 18.16], [1.35, 9.89, 18.75], [-5.28, 5.81, 19.33], [-1.35, 7.53, 19.93], [-0.04, 9.32, 20.49], [-4.02, 5.24, 21.11], [2.76, 6.95, 21.85], [1.34, 8.71, 22.21], [-5.34, 4.63, 22.84], [-1.4, 6.33, 23.63], [0.15, 8.04, 24.05], [-3.83, 3.97, 24.36], [-2.74, 8.54, 7.3], [3.62, 3.98, 6.69], [4.95, 5.25, 7.93], [1.43, 1.53, 8.23], [2.72, 3.39, 8.64], [6.67, 5.11, 9.35], [-2.65, 6.91, 9.93], [-3.97, 8.65, 10.49], [5.28, 4.57, 11.09], [-6.63, 6.33, 11.69], [2.64, 2.23, 12.28], [-1.32, 9.86, 12.9], [2.64, 5.75, 13.45], [-3.92, 7.52, 14.04], [-2.64, 9.28, 14.63], [3.96, 5.17, 15.19], [-5.28, 6.94, 15.81], [-1.35, 8.71, 16.4], [2.64, 4.61, 16.99], [-3.96, 6.39, 17.61], [-2.64, 8.13, 18.16], [3.99, 4.04, 18.75], [5.28, 5.81, 19.33], [1.29, 1.66, 19.94], [2.54, 3.5, 20.45], [6.59, 5.28, 21.08], [-2.63, 6.95, 21.79], [3.94, 2.93, 22.16], [5.22, 4.68, 22.77], [-6.44, 6.39, 23.8], [2.97, 2.35, 24.12], [-1.13, 9.97, 24.24], [-0.1, 2.68, 7.3], [-1.65, 3.98, 6.69], [-0.33, 5.25, 7.93], [4.07, 7.38, 8.23], [-2.55, 3.39, 8.64], [1.39, 5.11, 9.35], [-0.01, 1.06, 9.93], [-1.33, 2.8, 10.49], [-0.0, 4.57, 11.09], [3.92, 6.33, 11.69], [-2.64, 2.23, 12.28], [1.32, 4.01, 12.9], [-2.64, 5.75, 13.45], [-1.28, 1.66, 14.04], [0.0, 3.42, 14.63], [-1.32, 5.17, 15.19], [5.28, 6.94, 15.81], [1.28, 2.85, 16.4], [-2.64, 4.61, 16.99], [6.6, 6.39, 17.61], [0.0, 2.28, 18.16], [-1.28, 4.04, 18.75], [-0.0, 5.81, 19.34], [3.94, 7.52, 19.92], [-2.7, 3.48, 20.47], [1.29, 5.29, 21.12], [0.15, 1.06, 21.91], [-1.26, 2.87, 22.14], [-0.11, 4.69, 22.79], [4.07, 6.38, 23.69], [-2.28, 2.27, 24.05], [1.21, 3.9, 24.45], [-1.57, 7.85, 37.93], [-3.77, 8.18, 38.13], [-3.77, 8.18, 35.78], [-1.57, 7.85, 35.8], [-1.57, 7.85, 33.53], [-3.77, 8.18, 33.53], [-3.78, 8.18, 31.25], [-1.57, 7.86, 31.34], [-1.57, 7.84, 29.07], [-3.78, 8.18, 28.96], [-3.76, 8.2, 26.74], [-1.59, 7.84, 26.84], [0.19, 5.25, 37.93], [-2.01, 5.58, 38.13], [-2.01, 5.58, 35.78], [0.19, 5.25, 35.8], [0.19, 5.25, 33.53], [-2.01, 5.58, 33.53], [-2.01, 5.58, 31.24], [0.19, 5.24, 31.34], [0.18, 5.24, 29.06], [-2.01, 5.58, 28.9], [-2.01, 5.6, 26.71], [0.16, 5.29, 26.85], [1.95, 2.65, 37.93], [-0.25, 2.98, 38.13], [-0.25, 2.98, 35.78], [1.95, 2.65, 35.8], [1.95, 2.65, 33.53], [-0.25, 2.98, 33.53], [-0.25, 2.97, 31.26], [1.95, 2.66, 31.34], [1.93, 2.64, 29.05], [-0.26, 2.97, 28.9], [-0.29, 2.94, 26.53], [1.9, 2.58, 26.9], [1.07, 9.8, 37.93], [-1.13, 10.13, 38.13], [-1.13, 10.13, 35.78], [1.07, 9.8, 35.8], [1.07, 9.8, 33.53], [-1.13, 10.13, 33.53], [-1.13, 10.14, 31.24], [1.07, 9.8, 31.34], [1.08, 9.8, 29.06], [-1.13, 10.12, 28.95], [-1.12, 10.11, 26.73], [1.1, 9.83, 26.83], [2.82, 7.2, 37.93], [0.63, 7.53, 38.13], [0.63, 7.53, 35.78], [2.83, 7.2, 35.8], [2.83, 7.2, 33.53], [0.63, 7.53, 33.53], [0.63, 7.52, 31.24], [2.83, 7.21, 31.34], [2.83, 7.19, 29.06], [0.64, 7.53, 28.97], [0.67, 7.51, 26.77], [2.84, 7.2, 26.8], [4.58, 4.6, 37.93], [2.38, 4.93, 38.13], [2.39, 4.93, 35.78], [4.59, 4.6, 35.8], [4.59, 4.6, 33.53], [2.39, 4.93, 33.53], [2.39, 4.93, 31.23], [4.59, 4.59, 31.33], [4.58, 4.6, 29.06], [2.38, 4.91, 28.88], [2.36, 4.91, 26.67], [4.58, 4.6, 26.81], [-4.21, 5.9, 37.93], [-6.41, 6.23, 38.13], [-6.41, 6.23, 35.78], [-4.21, 5.9, 35.8], [-4.21, 5.9, 33.53], [-6.41, 6.23, 33.53], [-6.41, 6.23, 31.24], [-4.21, 5.89, 31.34], [-4.2, 5.93, 29.07], [-6.41, 6.22, 28.92], [-6.4, 6.22, 26.72], [-4.2, 5.92, 26.85], [-2.45, 3.3, 37.93], [-4.65, 3.63, 38.13], [-4.65, 3.63, 35.78], [-2.45, 3.3, 35.8], [-2.45, 3.3, 33.53], [-4.65, 3.63, 33.53], [-4.64, 3.62, 31.24], [-2.45, 3.3, 31.33], [-2.43, 3.31, 29.05], [-4.64, 3.62, 28.96], [-4.63, 3.63, 26.75], [-2.43, 3.37, 26.92], [-0.69, 0.7, 37.93], [5.02, 6.88, 38.13], [5.03, 6.88, 35.78], [-0.69, 0.7, 35.8], [-0.69, 0.7, 33.53], [5.03, 6.88, 33.53], [5.02, 6.88, 31.23], [-0.69, 0.7, 31.33], [-0.68, 0.71, 29.05], [5.04, 6.88, 28.89], [5.04, 6.85, 26.67], [-0.66, 0.66, 26.83]], "largest_force_eV_per_A": 0.037}, "run_times": ["structure search with the learned potential PET-MAD and D3 (204 atoms): 218 s on 16 vCPUs (Intel Xeon).", "r²SCAN+rVV10 potentials and edges of a bulk crystal in our DFT code (8 atoms): 6 s on 16 vCPUs (AMD EPYC).", "HSE06 band edges of a bulk crystal in our DFT code (8 atoms): 15 s on 16 vCPUs (AMD EPYC).", "r²SCAN+rVV10 relaxation of a slab in our DFT code, 5 runs (96 to 204 atoms): 112 to 1,115 s each on 16 vCPUs (Intel Xeon).", "r²SCAN+rVV10 single point of a slab in our DFT code, 2 runs (204 atoms): 325 to 425 s each on 60 vCPUs (Intel Xeon).", "r²SCAN+rVV10 single point of a slab in our DFT code, 3 runs (96 to 108 atoms): 113 to 256 s each on 16 vCPUs (Intel Xeon)."]}